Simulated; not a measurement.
{"property": "nucleation of a metal on a surface: a small cluster, flat against heaped", "metal": "Ni", "atoms": 3, "substrate": "α-cristobalite SiO₂(101) with 2.4 OSiMe₃ and 2.4 OH per nm²", "series": ["Ni clusters on α-cristobalite SiO₂(101) with 2.4 OSiMe₃ and 2.4 OH per nm², by the number of atoms", "Clusters of 3 atoms on α-cristobalite SiO₂(101) with 2.4 OSiMe₃ and 2.4 OH per nm², by the metal", "Clusters of 3 Ni atoms, by the substrate"], "slab": "The slab was cut from the bulk crystal, with two sheets of tetrahedra. Its lowest layers are held at the bulk's places, and their cut bonds are capped with H. Its top was annealed with the learned potential PET-MAD-S 1.6, and r²SCAN+rVV10 then chose among several forms. SiMe₃ took the place of H in half of the silanols. Its cell has 160 atoms. The groups are crowded, and this is one of several ways to place them.", "method": "Plane-wave PAW DFT, with a dipole correction, a 2×2 k-mesh and 0.03 eV of Gaussian smearing, from which the energies are extrapolated to none. r²SCAN+rVV10 (cutoff 570 eV) chose the structures. PBEsol (510 eV) and rev-vdW-DF2 (510 eV) relaxed those again wherever they give a value, with no wider search. All are on r²SCAN+rVV10's lattice. In the DFT code each final energy had a search for lower electronic states with collinear spins, which doesn't try every magnetic order. There is no spin–orbit, zero-point or thermal term, and no vibrations were calculated. The free atom is in each method's lowest state, which needn't be the real atom's.", "search": "The learned potentials PET-MAD-S v1.6.0 and PET-OMat-S v1.0.0 (with D3) and a third one relaxed 454 random, grown and altered starts, some of them as deep as the lone adatom, and any that split or came within 4.3 Å of its periodic image was dropped. r²SCAN+rVV10 at 450 eV on a 1×1 k-mesh shifted off Γ began to relax 38 of their low structures, and went on with 9, of which 4 had the full settings. A potential also chose some of the relaxations' steps, but every structure here ends on DFT's own forces (at most 0.06 eV/Å, or 0.08 in the other relaxed methods).", "definitions": "A cluster is heaped if an atom sits on top of others, or stands over 1.2 Å above one and clearly further from the slab, so an upright one counts. Any other is called flat, and can be tilted, puckered or even three-dimensional. Either may be a saddle. One under which a bond of the slab has parted counts apart, as reacted. Reactions, alloying and defects weren't searched for. But for their difference, the energies are of the lower of flat and heaped, and a positive binding is a gain.", "known_errors": "This method missed our own marks against measurements. In r²SCAN+rVV10, dimers' binding on metals had a median error of 47% (0.09 eV; always guessing the measured median gives 34%), too strong in 6 of 14, with the right sign in 10 of 11 changes over 0.1 eV. Lone atoms' binding, nearly all on metals, had a median error of 26% (0.53 eV; always guessing the measured median gives 15%), too strong in 21 of 26, with the right sign in 48 of 62 changes over 0.1 eV. Whether the flat cluster of six is the lower gave the observed wetting in 50 of 59 pairs, and wrongly said 'wets' in 9 and 'does not wet' in 0, while guessing that metals alone are wetted gets 50. No nitride, silica or passivated face was among these. A search of twice the effort from another seed, on 25 random pairs of this sort, ended over 0.1 eV lower for 8 of 129 structures and as much higher for 1 (by at most 1.2 eV, or 11% of that one's binding against free atoms). It found 6 forms that the first hadn't, and missed 3. With a denser mesh (and a metal one layer thicker) or a wider sheet, the binding per atom of 12 clusters of four against free atoms moved by at most 0.09 eV (2%). Heaped less flat moved by at most 0.11 eV (10% of its mean size), but for one case whose new search missed the lowest heap, by 2.0 eV.", "doubts": ["Some of these results are doubtful; see the notes after them."], "energies_eV": {"heaped less flat, for the whole cluster (positive if flat is lower)": {"r²SCAN+rVV10": 0.25, "PBEsol": 0.13, "rev-vdW-DF2": 0.13}, "binding per atom, against lone adatoms": {"r²SCAN+rVV10": 0.81, "PBEsol": 0.49, "rev-vdW-DF2": 0.68}, "binding of the last atom, against a lone adatom": {"r²SCAN+rVV10": 1.75, "PBEsol": 1.78, "rev-vdW-DF2": 1.72}, "energy per atom over the bulk metal": {"r²SCAN+rVV10": 2.5, "PBEsol": 2.56, "rev-vdW-DF2": 2.42}, "binding per atom, against free atoms": {"r²SCAN+rVV10": 2.35, "PBEsol": 2.9, "rev-vdW-DF2": 2.46}}, "agreement_on_the_sign": {"heaped less flat, for the whole cluster (positive if flat is lower)": "all 3 methods agree", "binding per atom, against lone adatoms": "all 3 methods agree"}, "reacted_over_the_lowest_intact_in_r²SCAN+rVV10_eV": -0.19, "structures_in_r²SCAN+rVV10": {"surface_cell_ang": [[12.86, 0.0], [-2.05, 12.69]], "flat": {"shape": "planar", "raised_atoms": 0, "distances_between_neighbours_ang": [2.2, 2.2, 2.31], "each_atom's_nearest_in_the_slab_ang": ["O 1.99", "H 1.82, H 1.83, C 2.21", "H 1.83, H 1.97, O 2.18, C 2.32"], "heights_over_the_clean_slab's_highest_atom_but_H_ang": [-1.95, -1.24, -1.75], "largest_move_of_a_slab_atom_but_H_ang": 0.78, "bader_charge_e": 0.27, "atoms'_Hirshfeld_moments_muB": [1.0, 0.6, 0.5], "moment_of_the_cell_muB": 2.0, "highest_filled_and_lowest_empty_level_on_the_mesh_from_the_vacuum_eV": [-2.69, -1.92], "binding_within_the_cluster_lifted_off_and_frozen_eV": 4.52, "binding_of_that_frozen_cluster_to_the_slab_eV": 2.53, "distance_to_its_periodic_image_ang": 10.7, "atoms_from_its_middle_ang": ["Ni -0.95 0.75 -0.30", "Ni -0.27 -1.22 0.41", "Ni 1.22 0.46 -0.10"], "nearest_slab_atoms_ang": ["H -1.00 -2.76 -0.21", "H 2.47 -0.54 0.79", "H -1.54 -2.07 1.43", "H 1.36 -1.22 -1.13", "O -2.05 1.54 -1.75", "H 3.28 0.29 -0.63", "O 2.03 2.29 -0.99", "C -1.59 -2.96 0.73", "C 3.43 -0.08 0.39", "H 0.91 2.20 1.70", "H -2.35 2.46 -1.69", "H 3.73 0.74 1.04", "H -1.14 -3.81 1.25", "O 2.02 -1.85 -1.62", "C 1.86 2.74 1.84", "H -3.35 -1.06 -1.03", "Si -1.92 0.87 -3.27", "O -1.07 -0.48 -3.18", "Si 2.54 3.37 0.22", "H 2.55 2.07 2.35", "H -1.97 3.38 1.28", "Si 2.08 2.57 -2.60"]}, "heaped": {"shape": "planar", "raised_atoms": 1, "distances_between_neighbours_ang": [2.19, 2.23, 2.25], "each_atom's_nearest_in_the_slab_ang": ["O 2.19, O 2.33", "H 1.81, H 1.86, C 2.19", "H 1.84, H 1.89, C 2.08"], "heights_over_the_clean_slab's_highest_atom_but_H_ang": [-2.41, -0.81, -1.75], "largest_move_of_a_slab_atom_but_H_ang": 0.64, "bader_charge_e": 0.25, "atoms'_Hirshfeld_moments_muB": [1.0, 0.7, 0.4], "moment_of_the_cell_muB": 2.0, "highest_filled_and_lowest_empty_level_on_the_mesh_from_the_vacuum_eV": [-2.74, -2.09], "binding_within_the_cluster_lifted_off_and_frozen_eV": 4.51, "binding_of_that_frozen_cluster_to_the_slab_eV": 2.29, "distance_to_its_periodic_image_ang": 10.8, "atoms_from_its_middle_ang": ["Ni -0.68 0.76 -0.75", "Ni 0.80 0.54 0.85", "Ni -0.11 -1.30 -0.10"], "nearest_slab_atoms_ang": ["H 1.16 1.88 2.01", "H -0.07 -2.83 0.92", "H 2.45 1.37 0.77", "H 0.62 -2.89 -0.78", "C -0.09 -3.38 -0.06", "H 1.56 -0.35 -1.08", "O -1.72 2.49 -1.61", "C 2.10 2.18 1.47", "O -0.87 0.68 -3.07", "H -1.11 -3.38 -0.46", "H -0.64 3.20 0.63", "H -1.91 3.37 -1.28", "H -2.45 -1.99 1.54", "Si -1.66 2.09 -3.20", "H 2.86 2.28 2.24", "O 2.32 -0.31 -1.74", "O -1.80 -1.79 -2.71", "Si -0.87 -0.85 -3.64", "Si 1.74 3.71 0.45"]}, "reacted": {"shape": "planar", "distances_between_neighbours_ang": [2.24, 2.39, 2.54], "each_atom's_nearest_in_the_slab_ang": ["H 1.75, H 1.86, Si 2.17, C 2.23, C 2.29, Si 2.36", "H 1.96, O 2.11, O 2.19, C 2.19", "H 1.76, C 1.93, C 2.13"], "heights_over_the_clean_slab's_highest_atom_but_H_ang": [-0.76, -1.87, 0.14], "slab_bonds_parted": {"C–Si": 1}, "largest_move_of_a_slab_atom_but_H_ang": 2.62, "bader_charge_e": 0.61, "atoms'_Hirshfeld_moments_muB": [0.3, 1.1, 0.4], "moment_of_the_cell_muB": 2.0, "highest_filled_and_lowest_empty_level_on_the_mesh_from_the_vacuum_eV": [-3.11, -2.3], "distance_to_its_periodic_image_ang": 10.8, "atoms_from_its_middle_ang": ["Ni -0.74 1.26 0.07", "Ni -0.11 -0.76 -1.04", "Ni 0.85 -0.50 0.97"], "nearest_slab_atoms_ang": ["H -0.37 2.59 1.15", "H 2.42 -0.07 1.65", "H -2.26 0.18 0.15", "C -0.47 -1.89 0.81", "H -1.14 -2.12 -0.07", "O -1.61 -0.67 -2.52", "C 2.60 0.72 0.86", "Si 1.33 1.18 -0.55", "O 1.69 0.12 -1.92", "C -1.21 3.29 0.86", "C -3.01 0.97 -0.07", "Si -2.50 2.77 -0.42", "H -1.88 0.25 -2.34", "H -1.20 -1.70 1.61", "H 0.04 -2.84 1.00", "H 3.10 -2.15 0.78", "H 3.53 0.41 0.39", "H 2.77 1.64 1.43", "H -0.69 4.20 0.52", "H -1.73 3.51 1.79", "H -3.66 1.01 0.81", "O -2.06 3.08 -1.97", "H -3.61 0.59 -0.90", "H 2.84 -1.97 -0.94"]}}, "lone_adatom": {"binding_against_the_free_atom_eV": {"r²SCAN+rVV10": 1.54, "PBEsol": 2.41, "rev-vdW-DF2": 1.78}, "in_r²SCAN+rVV10": {"each_atom's_nearest_in_the_slab_ang": ["H 1.62, O 1.91, C 1.95"], "heights_over_the_clean_slab's_highest_atom_but_H_ang": [-2.12], "largest_move_of_a_slab_atom_but_H_ang": 0.3, "bader_charge_e": 0.13, "atoms'_Hirshfeld_moments_muB": [0.0], "moment_of_the_cell_muB": 0.0, "highest_filled_and_lowest_empty_level_on_the_mesh_from_the_vacuum_eV": [-3.55, -1.15]}}, "free_atom's_unpaired_electrons": {"r²SCAN+rVV10": 2.0, "PBEsol": 2.0, "rev-vdW-DF2": 2.0, "HSE06+D3(BJ)": 2.0}, "bulk_metal_cohesive_energy_eV": {"r²SCAN+rVV10": 4.85, "PBEsol": 5.46, "rev-vdW-DF2": 4.88}, "clean_slab_in_r²SCAN+rVV10": {"band_edges_from_the_vacuum_on_a_2x2_mesh_through_Gamma_eV": [-6.86, -0.93]}, "other_runs": "Those of the lone adatom, the clean slab and the other references are in this pair's record of two atoms, and each smaller cluster's in its own.", "notes_on_the_results": {"doubts": ["The lone adatom lies 2.1 Å below the slab's highest atom but H, and so in the surface or a hollow of it.", "An atom of the flat cluster of 2 lies 2.0 Å below the slab's highest atom but H, and so in the surface or a hollow of it.", "An atom of the heaped cluster of 2 lies 1.5 Å below the slab's highest atom but H, and so in the surface or a hollow of it.", "An atom of the flat cluster lies 1.9 Å below the slab's highest atom but H, and so in the surface or a hollow of it.", "Under the heaped cluster, a slab atom over 4.5 Å away moved by 0.6 Å, so its energy may include a change of the surface itself.", "An atom of the heaped cluster lies 2.4 Å below the slab's highest atom but H, and so in the surface or a hollow of it.", "With 1, 2 and 3 Ni a reacted structure lies lower in r²SCAN+rVV10, so the intact ones that the energies use are only metastable.", "The program questioned the state or energy of the lone adatom in HSE06+D3(BJ) (dispersion_reference_change) and the free atom in rev-vdW-DF2 (unconfirmed_state)."]}, "run_times": ["relaxations with a learned potential, and not DFT, 4 runs (163 atoms): 1 to 27 s each on one shared H100.", "search for a cluster's structures on the learned potential PET-MAD-S v1.6.0 (163 atoms): 2,064 s on 8 vCPUs (AMD EPYC).", "search for a cluster's structures on the learned potential PET-OMat-S v1.0.0 (163 atoms): 2,255 s on 8 vCPUs (AMD EPYC).", "r²SCAN+rVV10 points of a first look at a cluster, in the DFT code, 9 runs (163 atoms): 14 to 21 s each on one H100.", "r²SCAN+rVV10 points of a first look at a cluster (first steps chosen on PET-MAD-S v1.6.0, corrected to them), in the DFT code, 14 runs (163 atoms): 22 to 44 s each on one H100.", "r²SCAN+rVV10 points of a first look at a cluster (first steps chosen on PET-OMat-S v1.0.0, corrected to them), in the DFT code, 15 runs (163 atoms): 20 to 44 s each on one H100.", "r²SCAN+rVV10 points that relax a cluster (first steps chosen on PET-MAD-S v1.6.0, corrected to them), in the DFT code, 2 runs (163 atoms): 25 to 31 s each on one H100.", "r²SCAN+rVV10 points that relax a cluster, in the DFT code, 6 runs (163 atoms): 18 to 29 s each on one H100.", "r²SCAN+rVV10 points that relax a cluster (first steps chosen on PET-OMat-S v1.0.0, corrected to them), in the DFT code (163 atoms): 53 s on one H100.", "r²SCAN+rVV10 points that relax a cluster, with the search for lower states (first steps chosen on PET-MAD-S v1.6.0, corrected to them), in the DFT code, 2 runs (163 atoms): 65 to 68 s each on one H100.", "r²SCAN+rVV10 points that relax a cluster, with the search for lower states, in the DFT code (163 atoms): 52 s on one H100.", "r²SCAN+rVV10 points that relax a cluster, with the search for lower states (first steps chosen on PET-OMat-S v1.0.0, corrected to them), in the DFT code (163 atoms): 52 s on one H100.", "search for a cluster's structures at the lone adatom's depth, on the learned potential PET-MAD-S v1.6.0, 3 runs (163 atoms): 340 to 796 s each on 16 vCPUs (AMD EPYC, Intel Xeon).", "search for a cluster's structures at the lone adatom's depth, on the learned potential PET-OMat-S v1.0.0, 3 runs (163 atoms): 278 to 421 s each on 16 vCPUs (AMD EPYC, Intel Xeon).", "PBEsol points that relax a cluster, with the search for lower states (first steps chosen on PET-MAD-S v1.6.0, corrected to them), in the DFT code, 2 runs (163 atoms): 56 to 105 s each on one H100.", "rev-vdW-DF2 points that relax a cluster, with the search for lower states (first steps chosen on PET-MAD-S v1.6.0, corrected to them), in the DFT code, 2 runs (163 atoms): 70 to 108 s each on one H100.", "r²SCAN+rVV10 single points of a cluster lifted off its slab, with the search for lower states, in the DFT code, 2 runs (3 atoms): 22 to 23 s each on one H100."]}